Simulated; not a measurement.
{"material": "Fd-3m ZnAl₂O₄(110) on Fd-3m MgAl₂O₄(110)", "family": "junctions of semiconductors and insulators", "design": {"substrate": "MgAl2O4", "film": "ZnAl2O4", "fit": 1}, "method": "One abrupt interface between two stoichiometric slabs in vacuum, at 0 K, with the film strained to the substrate. Indices are on the axes of each space group's standard setting. Each crystal was relaxed beforehand in r²SCAN+rVV10 in VASP. The learned potential PET-MAD ranked its faces and endings, and with D3 chose the arrangement, and but for magnetic metals and some other magnets set the film's thinning and inner displacements and each slab's far face, which DFT holds as they are. r²SCAN+rVV10 in our DFT code (PAW, 480 eV, dipole correction) relaxed up to 6 Å on each side of the interface, and the same atoms of each slab alone, for up to three pairs of endings. The values are those of the pair with the highest work of separation less the cost of its two cuts, which is the potential's less what the bare slabs gain in DFT. Band edges are those of the unstrained bulk crystals in HSE06, plus any spin–orbit shift from r²SCAN in VASP, lined up by the atoms' potentials in each slab's middle, and followed to the interface along any field there.", "check_against_measurements": {"summary": "The valence offsets were compared with published measurements on 103 pairs, whatever face was measured, and the conduction offsets on 40, many of them derived from measured gaps. They were 0.91 and 0.93 eV off (root mean square). Half of the valence offsets were within 0.38 eV, but 19 missed by over 1 eV, and the worst by 3.9 eV. Sorted afterwards, those with a face that is said to be made neutral by a partly filled plane, or with a warning of a field, did no better than predicting no change, and those with a gap of over 6 eV were about 1.2 eV off. The work and the dipole are unchecked. About a fifth of the library was added after this comparison: most of its magnets, ordered alloys and semimetals, every crystal of over 24 atoms, and those with Pr, Nd or a noble gas.", "properties": {"valence offset": {"bar": "missed, with a mean error in a change of 0.92 eV, against a bar of 0.35 and 1.76 for predicting no change", "least_change_taken_as_resolved": "0.95 eV"}, "conduction offset": {"bar": "missed, with a mean error in a change of 0.70 eV, against a bar of 0.35 and 1.42 for predicting no change", "least_change_taken_as_resolved": "0.95 eV"}}}, "known_limit": "Our DFT code often warns that a k-mesh, which is shifted off Γ, lacks the crystal's symmetry. For 107 bulk crystals with that warning, the HSE06 gaps were within 0.1 eV of VASP's. Its effect on the slabs is untested.", "warnings": ["Nothing tests how far the two crystals would react in time, or whether this interface could be grown. Other faces, endings or oxygen contents can give very different values."], "caution": "Some of these results are doubtful; see the notes after them.", "substrate": {"formula": "MgAl2O4", "space_group": "Fd-3m", "lattice_lengths_A": [8.062, 8.062, 8.062], "face": "(110)", "cells_in_the_ending": 1, "outer_planes_before_relaxing": "AlO, O at 0.3 Å, Mg₂Al₂O₄ at 1.6 Å, Al₂O₂ at 2.9 Å (the cut goes through a plane of Al₂O₂, and leaves it partly filled, with AlO)", "on_the_relaxed_bare_face": "each element's outermost atom lies at a depth of 0.0 Å for O, 0.3 Å for Al and 1.2 Å for Mg", "hse06_gap_eV": 7.27, "r2scan_rvv10_gap_without_spin_orbit_coupling_eV": 6.22, "spin_orbit_coupling_included": false, "bare_ionisation_energy_eV": 8.0, "bare_electron_affinity_eV": 0.73}, "film": {"formula": "ZnAl2O4", "space_group": "Fd-3m", "lattice_lengths_A": [8.061, 8.061, 8.061], "face": "(110)", "cells_in_the_ending": 1, "outer_planes_before_relaxing": "AlO, O at 0.3 Å, Zn₂Al₂O₄ at 1.6 Å, Al₂O₂ at 2.9 Å (the cut goes through a plane of Al₂O₂, and leaves it partly filled, with AlO)", "on_the_relaxed_bare_face": "each element's outermost atom lies at a depth of 0.0 Å for O, 0.5 Å for Al and 1.3 Å for Zn", "note": "The lattice lengths are the unstrained crystal's, and the bare levels the strained film's.", "hse06_gap_eV": 6.04, "r2scan_rvv10_gap_without_spin_orbit_coupling_eV": 4.76, "spin_orbit_coupling_included": true, "bare_ionisation_energy_eV": 8.56, "bare_electron_affinity_eV": 2.52}, "fit": "1 cell of ZnAl₂O₄(110) on 1 of MgAl₂O₄(110), with [1-10] along [1-10], in 46.0 Å² and 196 atoms; the film is strained by +0.0% and +0.0% in the plane and +0.2% along its normal", "values": {"valence_offset_eV": 0.51, "conduction_offset_eV": -0.72, "work_of_separation_J_per_m2": 4.82, "shortest_distance_across_A": 1.91, "interface_dipole_eV": 1.07, "alignment": "straddling (type I), with the lower conduction edge in ZnAl₂O₄ and the higher valence edge in ZnAl₂O₄"}, "standard_errors": {}, "definitions": {"valence_offset_eV": "The film's valence edge less the substrate's.", "conduction_offset_eV": "The film's conduction edge less the substrate's.", "work_of_separation_J_per_m2": "The energy to part the interface into two relaxed slabs, with the film still strained.", "shortest_distance_across_A": "The shortest distance between an atom of the substrate and one of the film.", "interface_dipole_eV": "How far joining raises the film's levels against the substrate's, from where a common vacuum level puts them."}, "search": ["the learned potential PET-MAD, with D3's dispersion, relaxed 32 placings, and has a work of separation of 4.84 J/m² for this one", "MgAl₂O₄ ends, before relaxing and in one cell of its face, in AlO, O at 0.3 Å, Mg₂Al₂O₄ at 1.6 Å, Al₂O₂ at 2.9 Å (the cut goes through a plane of Al₂O₂, and leaves it partly filled, with AlO)", "ZnAl₂O₄ ends, before relaxing and in one cell of its face, in AlO, O at 0.3 Å, Zn₂Al₂O₄ at 1.6 Å, Al₂O₂ at 2.9 Å (the cut goes through a plane of Al₂O₂, and leaves it partly filled, with AlO)"], "other_endings": [], "bonding": "shortest distance across 1.91 Å (Al–O, the film's atom first); contacts within 1.17 times their covalent radii and 0.7 Å of both atoms' shortest: Al–O 8.7 per nm² at 1.91 Å, O–Al 8.7 per nm² at 1.91 Å, O–Mg 2.2 per nm² at 1.93 Å, Zn–O 2.2 per nm² at 1.94 Å", "structure": {"cell_A": [[5.7, 0.0, 0.0], [0.0, 8.062, 0.0], [0.0, 0.0, 53.76]], "symbols": "O Al O Mg Mg Al Al O O O O O O Al Al O O Mg Mg Al Al O O O O O O Al Al O O Mg Mg Al Al O O O O O O Al Al O O Mg Mg Al Al O O O O O O Al Al O O Mg Mg Al Al O O O O O O Al Al O O Mg Mg Al Al O O O O O O Al Al O O Mg Mg Al Al O O O O O Al O O Al O Zn Zn Al Al O O O O O O Al Al O O Zn Zn Al Al O O O O O O Al Al O O Zn Zn Al Al O O O O O O Al Al O O Zn Zn Al Al O O O O O O Al Al O O Zn Zn Al Al O O O O O O Al Al O O Zn Zn Al Al O O O O O O Al Al O O Zn Zn Al Al O O O O O Al O", "substrate_atoms": 98, "positions_from_the_learned_potential_A": [[3.7, 4.55, 6.82], [3.01, 3.0, 7.15], [2.93, 1.2, 7.02], [2.95, 5.98, 8.02], [5.48, 4.13, 8.07], [1.57, 0.89, 8.3], [4.17, 0.88, 8.44], [4.21, 2.74, 8.48], [4.38, 7.2, 8.33], [1.48, 2.97, 8.08], [1.4, 7.17, 8.22], [2.78, 1.15, 9.64], [0.07, 0.91, 9.36], [0.06, 6.99, 9.51], [2.87, 3.04, 9.78], [2.86, 4.9, 9.76], [0.0, 5.12, 9.74], [0.01, 1.99, 11.02], [2.85, 7.97, 11.12], [4.29, 5.06, 11.06], [1.42, 5.05, 11.04], [1.26, 6.92, 11.05], [1.56, 3.14, 11.08], [4.46, 6.94, 11.07], [4.14, 3.13, 11.13], [5.7, 5.15, 12.33], [2.85, 4.93, 12.33], [2.85, 3.02, 12.48], [5.7, 7.05, 12.48], [0.0, 0.9, 12.64], [2.85, 1.12, 12.64], [2.85, 6.05, 13.91], [5.7, 4.03, 13.91], [1.43, 1.01, 13.91], [4.28, 1.01, 13.91], [4.12, 2.91, 13.91], [4.43, 7.16, 13.91], [1.58, 2.91, 13.91], [1.27, 7.16, 13.91], [2.85, 1.12, 15.18], [5.7, 0.9, 15.18], [0.0, 7.05, 15.34], [2.85, 3.02, 15.34], [2.85, 4.93, 15.49], [5.7, 5.15, 15.49], [5.7, 2.02, 16.76], [2.85, 0.0, 16.76], [4.28, 5.04, 16.76], [1.43, 5.04, 16.76], [1.27, 6.95, 16.76], [1.58, 3.13, 16.76], [4.43, 6.95, 16.76], [4.12, 3.13, 16.76], [0.0, 5.15, 18.03], [2.85, 4.93, 18.03], [2.85, 3.02, 18.19], [0.0, 7.05, 18.19], [5.7, 0.9, 18.34], [2.85, 1.12, 18.34], [2.85, 6.05, 19.61], [0.0, 4.03, 19.61], [1.43, 1.01, 19.61], [4.28, 1.01, 19.61], [4.12, 2.91, 19.61], [4.43, 7.16, 19.61], [1.58, 2.91, 19.61], [1.27, 7.16, 19.61], [2.85, 1.12, 20.88], [0.0, 0.9, 20.88], [0.0, 7.05, 21.04], [2.85, 3.02, 21.04], [2.85, 4.93, 21.19], [0.0, 5.15, 21.19], [5.7, 2.02, 22.46], [2.85, 8.06, 22.46], [4.28, 5.04, 22.46], [1.43, 5.04, 22.46], [1.27, 6.94, 22.45], [1.58, 3.13, 22.45], [4.43, 6.94, 22.46], [4.12, 3.13, 22.45], [0.0, 5.15, 23.73], [2.85, 4.93, 23.73], [2.85, 3.02, 23.88], [0.0, 7.05, 23.88], [0.0, 0.9, 24.03], [2.85, 1.12, 24.03], [2.85, 6.06, 25.31], [0.0, 4.02, 25.31], [1.43, 1.01, 25.3], [4.28, 1.01, 25.3], [4.12, 2.91, 25.3], [4.43, 7.17, 25.3], [1.58, 2.91, 25.3], [1.27, 7.17, 25.3], [2.85, 1.12, 26.56], [2.85, 3.02, 26.72], [2.85, 4.92, 26.88], [0.01, 0.58, 46.94], [0.0, 7.05, 46.42], [0.0, 5.23, 46.46], [0.0, 1.96, 45.64], [2.85, 7.95, 45.06], [4.42, 4.91, 45.12], [1.29, 4.91, 45.12], [1.33, 6.86, 45.18], [1.48, 3.16, 45.19], [4.38, 6.86, 45.19], [4.22, 3.16, 45.19], [0.0, 5.19, 43.84], [2.85, 4.96, 44.13], [2.85, 2.98, 43.99], [0.0, 7.07, 43.72], [0.0, 0.87, 43.69], [2.85, 1.12, 43.69], [2.85, 6.0, 42.42], [0.0, 3.94, 42.34], [1.41, 1.04, 42.41], [4.29, 1.04, 42.41], [4.09, 2.91, 42.4], [4.41, 7.17, 42.38], [1.61, 2.91, 42.4], [1.29, 7.17, 42.38], [2.85, 1.11, 41.15], [0.0, 0.91, 41.15], [0.0, 7.06, 40.98], [2.85, 3.02, 40.98], [2.85, 4.94, 40.81], [0.0, 5.14, 40.81], [0.0, 2.02, 39.55], [2.85, 0.0, 39.55], [4.28, 5.04, 39.55], [1.43, 5.04, 39.55], [1.26, 6.95, 39.55], [1.59, 3.13, 39.55], [4.44, 6.95, 39.55], [4.11, 3.13, 39.55], [0.0, 5.14, 38.29], [2.85, 4.94, 38.29], [2.85, 3.03, 38.12], [0.0, 7.06, 38.12], [0.0, 0.9, 37.96], [2.85, 1.11, 37.96], [2.85, 6.05, 36.7], [0.0, 4.03, 36.7], [1.43, 1.01, 36.7], [4.28, 1.01, 36.7], [4.11, 2.92, 36.7], [4.44, 7.16, 36.7], [1.59, 2.92, 36.7], [1.26, 7.16, 36.7], [2.85, 1.11, 35.44], [0.0, 0.91, 35.44], [0.0, 7.06, 35.27], [2.85, 3.02, 35.27], [2.85, 4.94, 35.1], [0.0, 5.14, 35.1], [0.0, 2.02, 33.84], [2.85, 0.0, 33.84], [4.28, 5.04, 33.84], [1.43, 5.04, 33.84], [1.26, 6.95, 33.84], [1.59, 3.13, 33.84], [4.44, 6.95, 33.84], [4.11, 3.13, 33.84], [0.0, 5.14, 32.58], [2.85, 4.94, 32.58], [2.85, 3.03, 32.41], [0.0, 7.06, 32.41], [0.0, 0.9, 32.25], [2.85, 1.11, 32.25], [2.85, 6.05, 30.99], [0.0, 4.03, 30.99], [1.43, 1.01, 30.99], [4.28, 1.01, 30.99], [4.12, 2.91, 30.99], [4.44, 7.17, 30.99], [1.59, 2.91, 30.99], [1.27, 7.17, 30.99], [2.85, 1.12, 29.72], [0.0, 0.89, 29.72], [0.0, 7.05, 29.57], [2.85, 3.03, 29.57], [2.85, 4.93, 29.41], [0.0, 5.15, 29.41], [0.0, 2.01, 28.15], [2.85, 0.0, 28.15], [4.28, 5.04, 28.14], [1.43, 5.04, 28.14], [1.27, 6.94, 28.14], [1.58, 3.14, 28.14], [4.43, 6.94, 28.14], [4.12, 3.14, 28.14], [0.0, 5.15, 26.88], [0.0, 7.06, 26.72], [0.0, 0.9, 26.56]], "relaxed_positions_A": [[3.7, 4.55, 6.82], [3.01, 3.0, 7.15], [2.93, 1.2, 7.02], [2.95, 5.98, 8.02], [5.48, 4.13, 8.07], [1.57, 0.89, 8.3], [4.17, 0.88, 8.44], [4.21, 2.74, 8.48], [4.38, 7.2, 8.33], [1.48, 2.97, 8.08], [1.4, 7.17, 8.22], [2.78, 1.15, 9.64], [0.07, 0.91, 9.36], [0.06, 6.99, 9.51], [2.87, 3.04, 9.78], [2.86, 4.9, 9.76], [0.0, 5.12, 9.74], [0.01, 1.99, 11.02], [2.85, 7.97, 11.12], [4.29, 5.06, 11.06], [1.42, 5.05, 11.04], [1.26, 6.92, 11.05], [1.56, 3.14, 11.08], [4.46, 6.94, 11.07], [4.14, 3.13, 11.13], [5.7, 5.15, 12.33], [2.85, 4.93, 12.33], [2.85, 3.02, 12.48], [5.7, 7.05, 12.48], [0.0, 0.9, 12.64], [2.85, 1.12, 12.64], [2.85, 6.05, 13.91], [5.7, 4.03, 13.91], [1.43, 1.01, 13.91], [4.28, 1.01, 13.91], [4.12, 2.91, 13.91], [4.43, 7.16, 13.91], [1.58, 2.91, 13.91], [1.27, 7.16, 13.91], [2.85, 1.12, 15.18], [5.7, 0.9, 15.18], [0.0, 7.05, 15.34], [2.85, 3.02, 15.34], [2.85, 4.93, 15.49], [5.7, 5.15, 15.49], [5.7, 2.02, 16.76], [2.85, 0.0, 16.76], [4.28, 5.04, 16.76], [1.43, 5.04, 16.76], [1.27, 6.95, 16.76], [1.58, 3.13, 16.76], [4.43, 6.95, 16.76], [4.12, 3.13, 16.76], [0.0, 5.15, 18.03], [2.85, 4.93, 18.03], [2.85, 3.02, 18.19], [0.0, 7.05, 18.19], [5.7, 0.9, 18.34], [2.85, 1.12, 18.34], [2.85, 6.05, 19.61], [0.0, 4.03, 19.61], [1.43, 1.01, 19.61], [4.28, 1.01, 19.61], [4.12, 2.91, 19.61], [4.43, 7.16, 19.61], [1.58, 2.91, 19.61], [1.27, 7.16, 19.61], [2.85, 1.12, 20.88], [0.0, 0.9, 20.88], [0.0, 7.05, 21.04], [2.85, 3.02, 21.04], [2.85, 4.93, 21.19], [0.0, 5.15, 21.19], [5.7, 2.02, 22.46], [2.85, 8.06, 22.46], [4.28, 5.04, 22.46], [1.43, 5.04, 22.46], [1.27, 6.94, 22.46], [1.58, 3.13, 22.46], [4.43, 6.94, 22.46], [4.12, 3.13, 22.46], [0.0, 5.15, 23.74], [2.85, 4.93, 23.74], [2.85, 3.03, 23.88], [0.0, 7.05, 23.88], [0.0, 0.9, 24.04], [2.85, 1.12, 24.04], [2.85, 6.05, 25.32], [0.0, 4.03, 25.32], [1.43, 1.01, 25.31], [4.28, 1.01, 25.31], [4.12, 2.91, 25.31], [4.43, 7.17, 25.31], [1.58, 2.91, 25.31], [1.27, 7.17, 25.31], [2.85, 1.12, 26.58], [2.85, 3.02, 26.73], [2.85, 4.93, 26.89], [0.01, 0.58, 46.97], [0.0, 7.05, 46.44], [0.0, 5.23, 46.49], [0.0, 1.96, 45.66], [2.85, 7.95, 45.08], [4.42, 4.91, 45.14], [1.29, 4.91, 45.14], [1.32, 6.86, 45.21], [1.48, 3.16, 45.21], [4.38, 6.86, 45.21], [4.22, 3.16, 45.21], [0.0, 5.19, 43.86], [2.85, 4.96, 44.15], [2.85, 2.98, 44.01], [-0.0, 7.07, 43.75], [0.0, 0.87, 43.71], [2.85, 1.12, 43.71], [2.85, 6.0, 42.44], [0.0, 3.94, 42.36], [1.41, 1.04, 42.43], [4.29, 1.04, 42.43], [4.09, 2.91, 42.43], [4.41, 7.17, 42.4], [1.61, 2.91, 42.43], [1.29, 7.17, 42.4], [2.85, 1.11, 41.17], [0.0, 0.91, 41.17], [0.0, 7.06, 41.0], [2.85, 3.02, 41.0], [2.85, 4.94, 40.83], [0.0, 5.14, 40.83], [0.0, 2.02, 39.57], [2.85, 0.0, 39.57], [4.28, 5.04, 39.57], [1.43, 5.04, 39.57], [1.26, 6.95, 39.57], [1.59, 3.13, 39.57], [4.44, 6.95, 39.57], [4.11, 3.13, 39.57], [0.0, 5.14, 38.31], [2.85, 4.94, 38.31], [2.85, 3.02, 38.15], [0.0, 7.05, 38.15], [0.0, 0.9, 37.98], [2.85, 1.11, 37.98], [2.85, 6.05, 36.72], [0.0, 4.03, 36.72], [1.43, 1.01, 36.72], [4.28, 1.01, 36.72], [4.11, 2.92, 36.72], [4.44, 7.16, 36.72], [1.59, 2.92, 36.72], [1.26, 7.16, 36.72], [2.85, 1.11, 35.46], [0.0, 0.91, 35.46], [0.0, 7.06, 35.29], [2.85, 3.02, 35.29], [2.85, 4.94, 35.13], [0.0, 5.14, 35.12], [0.0, 2.02, 33.86], [2.85, 0.0, 33.86], [4.28, 5.04, 33.86], [1.43, 5.04, 33.86], [1.26, 6.95, 33.86], [1.59, 3.13, 33.86], [4.44, 6.95, 33.86], [4.11, 3.13, 33.86], [0.0, 5.14, 32.6], [2.85, 4.94, 32.6], [2.85, 3.02, 32.44], [0.0, 7.05, 32.44], [0.0, 0.9, 32.27], [2.85, 1.11, 32.27], [2.85, 6.05, 31.01], [0.0, 4.03, 31.01], [1.43, 1.01, 31.01], [4.28, 1.01, 31.01], [4.11, 2.91, 31.01], [4.44, 7.17, 31.01], [1.59, 2.91, 31.01], [1.26, 7.17, 31.01], [2.85, 1.12, 29.75], [0.0, 0.89, 29.75], [0.0, 7.05, 29.58], [2.85, 3.03, 29.58], [2.85, 4.93, 29.42], [0.0, 5.15, 29.42], [0.0, 2.01, 28.17], [2.85, 0.01, 28.17], [4.28, 5.04, 28.16], [1.43, 5.04, 28.16], [1.27, 6.94, 28.16], [1.58, 3.14, 28.16], [4.44, 6.94, 28.16], [4.12, 3.14, 28.16], [0.0, 5.15, 26.89], [0.0, 7.06, 26.73], [0.0, 0.9, 26.58]], "largest_force_eV_per_A": 0.021}, "notes_on_the_results": {"warnings": ["MgAl₂O₄'s bare levels, and so the dipole, are those of its partly filled plane, and may be far from a real surface's. So may the line-up, where the crystals hardly bond.", "ZnAl₂O₄'s bare levels, and so the dipole, are those of its partly filled plane, and may be far from a real surface's. So may the line-up, where the crystals hardly bond."]}, "run_times": ["structure search with the learned potential PET-MAD and D3 (196 atoms): 497 s on 16 vCPUs (AMD EPYC).", "r²SCAN+rVV10 potentials and edges of a bulk crystal in our DFT code, 2 runs (14 atoms): 4 to 7 s each on 16 vCPUs (AMD EPYC).", "HSE06 band edges of a bulk crystal in our DFT code, 2 runs (14 atoms): 9 to 11 s each on 16 vCPUs (AMD EPYC, Intel Xeon).", "r²SCAN+rVV10 relaxation of a slab in our DFT code, 3 runs (98 to 196 atoms): 57 to 195 s each on 16 vCPUs (AMD EPYC).", "r²SCAN+rVV10 single point of a slab in our DFT code, 3 runs (98 to 196 atoms): 47 to 141 s each on 16 vCPUs (AMD EPYC)."]}